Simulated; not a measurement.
{"material": "Fm-3m YSb(100) on P6₃/mmc BaNiO₃(11-20)", "family": "metals on semiconductors and insulators", "design": {"substrate": "BaNiO3", "film": "YSb", "fit": 1}, "method": "One abrupt interface between two stoichiometric slabs in vacuum, at 0 K, with the film strained to the substrate. Indices are on the axes of each space group's standard setting. Each crystal was relaxed beforehand in r²SCAN+rVV10 in VASP. The learned potential PET-MAD ranked its faces and endings, and with D3 chose the arrangement, and but for magnetic metals and some other magnets set the film's thinning and inner displacements and each slab's far face, which DFT holds as they are. r²SCAN+rVV10 in our DFT code (PAW, 480 eV, dipole correction) relaxed up to 6 Å on each side of the interface, and the same atoms of each slab alone, for up to three pairs of endings. The values are those of the pair with the highest work of separation less the cost of its two cuts, which is the potential's less what the bare slabs gain in DFT. Band edges are those of the unstrained bulk crystals in HSE06, plus any spin–orbit shift from r²SCAN in VASP, lined up by the atoms' potentials in each slab's middle, and followed to the interface along any field there.", "check_against_measurements": {"summary": "The barriers were compared with published measurements on 249 pairs, whatever face was measured and with a pair's two barriers related by its measured gap, and were 0.45 eV off for electrons and 0.53 for holes (root mean square), with the largest misses on wide gaps. Their differences between two substrates under one metal beat predicting none, though for electrons only narrowly without the gaps of over 5 eV, but those between two metals on one substrate didn't: they were 0.44 eV off against 0.38, though 70% of those measured at 0.2 eV or more had the right sign. The works were compared with those of 62 pairs, mostly from liquid drops on ceramics or glass and then raised by 28% (the median by which the solid metals' calculated surface energies exceed their liquids' measured surface tensions), and were 0.76 J/m² too high on average, most of all on nitrides, SiC and diamond, and their differences were worse than predicting none (1.04 against 0.54 J/m²). The dipole is unchecked. Where two metals' barriers were calculated to differ by 0.65 eV or more, the measured difference was typically a third of that, so a ranking of metals is the calculation's, and may not hold in real contacts. The 25 electron barriers that were calculated at 0.6 eV or less, with 1.5 eV or more for holes, were 0.5 eV too low on average. About a fifth of the library was added after this comparison: most of its magnets, ordered alloys and semimetals, every crystal of over 24 atoms, and those with Pr, Nd or a noble gas. Eleven electron barriers with those metals, seven of them Cr's, were then 0.77 eV off, or 0.43 without Cr on BN, which was 2.2 eV too low. Three more were stopped unfinished.", "properties": {"electron barrier": {"bar": "missed, with an error in a change of substrate of 0.63 eV, against a bar of 0.40 and 1.31 for predicting no change", "least_change_taken_as_resolved": "0.65 eV"}, "hole barrier": {"bar": "missed, with an error in a change of substrate of 0.80 eV, against a bar of 0.40 and 1.71 for predicting no change", "least_change_taken_as_resolved": "0.8 eV"}}, "failed": {"a barrier's change between two metals on one substrate": "an error of 0.44 eV, against a bar of 0.40 and 0.38 for predicting no change", "work of separation": "an error in a change of 1.04 J/m², against a bar of 0.45 and 0.54 for predicting no change"}}, "known_limit": "Against measurements of liquid metals on crystals with a gap, this method's works of separation did worse than predicting no change. They are those of ideal, clean faces, and can be many times the measured ones, above all on diamond, SiC and nitrides.", "warnings": ["Nothing tests how far the two crystals would react in time, or whether this interface could be grown. Other faces, endings or oxygen contents can give very different values."], "caution": "Some of these results are doubtful; see the notes after them.", "substrate": {"formula": "BaNiO3", "space_group": "P6_3/mmc", "lattice_lengths_A": [5.616, 5.616, 4.764], "face": "(11-20)", "cells_in_the_ending": 1, "outer_planes_before_relaxing": "O₂, Ba₂Ni₂O₂ at 1.2 Å, O₂ at 2.5 Å, O₂ at 2.8 Å", "on_the_relaxed_bare_face": "each element's outermost atom lies at a depth of 0.0 Å for O, 1.2 Å for Ni and 1.2 Å for Ba", "hse06_gap_eV": 3.2, "r2scan_rvv10_gap_without_spin_orbit_coupling_eV": 1.62, "spin_orbit_coupling_included": true, "bare_ionisation_energy_eV": 7.12, "bare_electron_affinity_eV": 3.93}, "film": {"formula": "YSb", "space_group": "Fm-3m", "lattice_lengths_A": [6.192, 6.192, 6.192], "face": "(100)", "cells_in_the_ending": 1, "outer_planes_before_relaxing": "YSb, YSb at 3.1 Å", "on_the_relaxed_bare_face": "each element's outermost atom lies at a depth of 0.0 Å for Sb and 0.2 Å for Y", "note": "The lattice lengths are the unstrained crystal's, and the bare levels the strained film's.", "bare_work_function_eV": 4.09}, "fit": "5 cells of YSb(100) on 2 of BaNiO₃(11-20), with [031] along [0001], in 92.7 Å² and 200 atoms; the film is strained by −0.7% and −2.7% in the plane and +0.6% along its normal", "values": {"electron_barrier_eV": 0.49, "hole_barrier_eV": 2.7, "work_of_separation_J_per_m2": 1.83, "shortest_distance_across_A": 2.11, "interface_dipole_eV": -0.33}, "standard_errors": {}, "definitions": {"electron_barrier_eV": "The substrate's conduction edge less the Fermi level.", "hole_barrier_eV": "The Fermi level less the substrate's valence edge.", "work_of_separation_J_per_m2": "The energy to part the interface into two relaxed slabs, with the film still strained.", "shortest_distance_across_A": "The shortest distance between an atom of the substrate and one of the film.", "interface_dipole_eV": "How far joining raises the film's levels against the substrate's, from where a common vacuum level puts them."}, "search": ["the learned potential PET-MAD, with D3's dispersion, relaxed 32 placings, and has a work of separation of 1.97 J/m² for this one", "BaNiO₃ ends, before relaxing and in one cell of its face, in O₂, Ba₂Ni₂O₂ at 1.2 Å, O₂ at 2.5 Å, O₂ at 2.8 Å", "YSb ends, before relaxing and in one cell of its face, in YSb, YSb at 3.1 Å"], "other_endings": [], "bonding": "shortest distance across 2.11 Å (Y–O, the film's atom first); contacts within 1.17 times their covalent radii and 0.7 Å of both atoms' shortest: Y–O 12.9 per nm² at 2.11–2.35 Å, Y–Ni 3.2 per nm² at 2.76–2.87 Å, Sb–Ba 2.2 per nm² at 3.77–3.86 Å", "structure": {"cell_A": [[9.527, 0.0, 0.0], [0.0, 9.726, 0.0], [0.0, 0.0, 48.0]], "symbols": "O O Ba Ba Ni Ni O O O O O O Ba Ba Ni Ni O O O O O O Ba Ba Ni Ni O O O O O O Ba Ba Ni Ni O O O O O O Ba Ba Ni Ni O O O O O O Ba Ba Ni Ni O O O O O O Ba Ba Ni Ni O O O O O O Ba Ba Ni Ni O O O O O O Ba Ba Ni Ni O O O O O O Ba Ba Ni Ni O O O O O O Ba Ba Ni Ni O O O O O O Ba Ba Ni Ni O O O O O O Ba Ba Ni Ni O O O O O O Ba Ba Ni Ni O O O O O O Ba Ba Ni Ni O O O O O O Ba Ba Ni Ni O O O O Y Sb Y Sb Y Sb Y Sb Y Sb Y Sb Y Sb Y Sb Y Sb Y Sb Y Sb Y Sb Y Sb Y Sb Y Sb Y Sb Y Sb Y Sb Y Sb Y Sb", "substrate_atoms": 160, "positions_from_the_learned_potential_A": [[1.18, 9.01, 6.92], [3.56, 0.71, 6.92], [1.19, 6.75, 8.16], [3.56, 2.98, 8.16], [2.37, 0.0, 8.09], [9.51, 0.0, 8.09], [3.56, 8.26, 8.13], [1.18, 1.46, 8.13], [3.56, 0.74, 9.39], [1.18, 8.98, 9.39], [1.19, 4.15, 9.49], [3.57, 5.58, 9.49], [1.18, 1.58, 10.91], [3.57, 8.14, 10.91], [2.38, 4.86, 10.77], [0.0, 4.86, 10.77], [3.57, 3.42, 10.78], [1.19, 6.31, 10.79], [3.57, 5.57, 12.02], [1.19, 4.16, 12.02], [1.19, 9.01, 12.45], [3.57, 0.72, 12.45], [1.19, 6.48, 13.69], [3.57, 3.24, 13.69], [2.38, 0.0, 13.69], [0.0, 0.0, 13.69], [3.57, 8.28, 13.69], [1.19, 1.44, 13.69], [3.57, 0.72, 14.94], [1.19, 9.01, 14.94], [1.19, 4.14, 15.25], [3.57, 5.58, 15.25], [1.19, 1.62, 16.5], [3.57, 8.11, 16.5], [2.38, 4.86, 16.5], [0.0, 4.86, 16.5], [3.57, 3.42, 16.5], [1.19, 6.31, 16.5], [3.57, 5.58, 17.75], [1.19, 4.14, 17.75], [1.19, 9.01, 18.06], [3.57, 0.72, 18.06], [1.19, 6.48, 19.31], [3.57, 3.24, 19.31], [2.38, 0.0, 19.31], [0.0, 0.0, 19.31], [3.57, 8.28, 19.31], [1.19, 1.44, 19.31], [3.57, 0.72, 20.56], [1.19, 9.01, 20.56], [1.19, 4.14, 20.87], [3.57, 5.58, 20.87], [1.19, 1.62, 22.12], [3.57, 8.11, 22.12], [2.38, 4.86, 22.12], [0.0, 4.86, 22.12], [3.57, 3.42, 22.12], [1.19, 6.31, 22.12], [3.57, 5.58, 23.37], [1.19, 4.14, 23.37], [1.2, 9.04, 23.75], [3.6, 0.71, 23.76], [1.12, 6.46, 24.89], [3.59, 3.29, 24.86], [2.39, 0.01, 25.0], [0.01, 0.03, 25.0], [3.58, 8.28, 24.96], [1.22, 1.47, 24.99], [3.57, 0.7, 26.29], [1.2, 9.03, 26.29], [0.8, 4.15, 26.48], [3.32, 5.61, 26.44], [1.16, 1.82, 27.56], [3.64, 7.95, 27.54], [2.19, 4.85, 27.65], [9.27, 4.97, 27.7], [3.35, 3.4, 27.7], [1.44, 6.65, 28.12], [3.84, 5.55, 29.43], [0.89, 4.23, 29.06], [5.94, 9.01, 6.92], [8.32, 0.71, 6.92], [5.96, 6.75, 8.16], [8.32, 2.98, 8.16], [7.13, 0.0, 8.09], [4.75, 0.0, 8.09], [8.32, 8.26, 8.13], [5.94, 1.46, 8.13], [8.32, 0.74, 9.39], [5.94, 8.98, 9.39], [5.96, 4.15, 9.49], [8.34, 5.58, 9.49], [5.95, 1.58, 10.91], [8.34, 8.14, 10.91], [7.15, 4.86, 10.77], [4.76, 4.86, 10.77], [8.34, 3.42, 10.78], [5.96, 6.31, 10.79], [8.34, 5.57, 12.02], [5.96, 4.16, 12.02], [5.95, 9.01, 12.45], [8.34, 0.72, 12.45], [5.95, 6.48, 13.69], [8.34, 3.24, 13.69], [7.15, 0.0, 13.69], [4.76, 0.0, 13.69], [8.34, 8.28, 13.69], [5.95, 1.44, 13.69], [8.34, 0.72, 14.94], [5.95, 9.01, 14.94], [5.95, 4.14, 15.25], [8.34, 5.58, 15.25], [5.95, 1.62, 16.5], [8.34, 8.11, 16.5], [7.15, 4.86, 16.5], [4.76, 4.86, 16.5], [8.34, 3.42, 16.5], [5.95, 6.31, 16.5], [8.34, 5.58, 17.75], [5.95, 4.14, 17.75], [5.95, 9.01, 18.06], [8.34, 0.72, 18.06], [5.95, 6.48, 19.31], [8.34, 3.24, 19.31], [7.15, 0.0, 19.31], [4.76, 0.0, 19.31], [8.34, 8.28, 19.31], [5.95, 1.44, 19.31], [8.34, 0.72, 20.56], [5.95, 9.01, 20.56], [5.95, 4.14, 20.87], [8.34, 5.58, 20.87], [5.95, 1.62, 22.12], [8.34, 8.11, 22.12], [7.15, 4.86, 22.12], [4.76, 4.86, 22.12], [8.34, 3.42, 22.12], [5.95, 6.31, 22.12], [8.34, 5.58, 23.37], [5.95, 4.14, 23.37], [5.97, 9.0, 23.78], [8.33, 0.74, 23.77], [6.07, 6.43, 24.93], [8.26, 3.29, 24.9], [7.16, 0.01, 25.02], [4.77, 9.71, 25.0], [8.35, 8.31, 24.99], [5.95, 1.44, 25.02], [8.35, 0.73, 26.3], [5.97, 8.97, 26.3], [5.79, 3.99, 26.62], [8.36, 5.82, 26.38], [5.75, 1.6, 27.64], [8.45, 7.98, 27.63], [6.95, 4.59, 27.91], [4.58, 4.79, 27.79], [7.83, 2.92, 28.28], [5.87, 6.16, 27.95], [8.0, 5.44, 29.22], [6.35, 3.73, 30.91], [2.02, 2.87, 40.81], [2.97, 5.79, 41.08], [2.98, 5.79, 37.9], [2.02, 2.87, 37.81], [2.0, 2.91, 34.73], [2.85, 5.92, 34.94], [1.82, 6.01, 30.09], [2.1, 2.86, 31.6], [3.92, 8.71, 40.81], [4.88, 1.9, 41.08], [4.88, 1.9, 37.9], [3.93, 8.71, 37.81], [3.98, 8.76, 34.57], [4.93, 1.94, 34.81], [5.18, 2.16, 31.74], [4.1, 8.67, 31.32], [7.74, 0.93, 40.81], [8.69, 3.85, 41.08], [8.69, 3.84, 37.9], [7.74, 0.93, 37.81], [7.78, 0.92, 34.65], [8.66, 3.87, 34.6], [8.49, 3.49, 30.17], [7.88, 0.56, 31.4], [0.11, 6.76, 40.81], [1.07, 9.68, 41.08], [1.07, 9.68, 37.9], [0.12, 6.76, 37.81], [9.48, 6.8, 34.64], [1.11, 9.69, 34.87], [1.32, 9.69, 31.89], [8.69, 7.48, 31.6], [5.83, 4.82, 40.81], [6.79, 7.74, 41.08], [6.79, 7.73, 37.9], [5.83, 4.82, 37.81], [5.83, 4.87, 34.81], [6.71, 7.76, 34.83], [5.9, 5.83, 30.18], [3.65, 5.11, 32.45]], "relaxed_positions_A": [[1.18, 9.01, 6.92], [3.56, 0.71, 6.92], [1.19, 6.75, 8.16], [3.56, 2.98, 8.16], [2.37, 0.0, 8.09], [9.51, 0.0, 8.09], [3.56, 8.26, 8.13], [1.18, 1.46, 8.13], [3.56, 0.74, 9.39], [1.18, 8.98, 9.39], [1.19, 4.15, 9.49], [3.57, 5.58, 9.49], [1.18, 1.58, 10.91], [3.57, 8.14, 10.91], [2.38, 4.86, 10.77], [0.0, 4.86, 10.77], [3.57, 3.42, 10.78], [1.19, 6.31, 10.79], [3.57, 5.57, 12.02], [1.19, 4.16, 12.02], [1.19, 9.01, 12.45], [3.57, 0.72, 12.45], [1.19, 6.48, 13.69], [3.57, 3.24, 13.69], [2.38, 0.0, 13.69], [0.0, 0.0, 13.69], [3.57, 8.28, 13.69], [1.19, 1.44, 13.69], [3.57, 0.72, 14.94], [1.19, 9.01, 14.94], [1.19, 4.14, 15.25], [3.57, 5.58, 15.25], [1.19, 1.62, 16.5], [3.57, 8.11, 16.5], [2.38, 4.86, 16.5], [0.0, 4.86, 16.5], [3.57, 3.42, 16.5], [1.19, 6.31, 16.5], [3.57, 5.58, 17.75], [1.19, 4.14, 17.75], [1.19, 9.01, 18.06], [3.57, 0.72, 18.06], [1.19, 6.48, 19.31], [3.57, 3.24, 19.31], [2.38, 0.0, 19.31], [0.0, 0.0, 19.31], [3.57, 8.28, 19.31], [1.19, 1.44, 19.31], [3.57, 0.72, 20.56], [1.19, 9.01, 20.56], [1.19, 4.14, 20.87], [3.57, 5.58, 20.87], [1.19, 1.62, 22.12], [3.57, 8.11, 22.12], [2.38, 4.86, 22.12], [0.0, 4.86, 22.12], [3.57, 3.42, 22.12], [1.19, 6.31, 22.12], [3.57, 5.58, 23.37], [1.19, 4.14, 23.37], [1.2, 9.04, 23.71], [3.6, 0.72, 23.72], [1.1, 6.46, 24.9], [3.56, 3.32, 24.9], [2.39, 0.01, 24.95], [0.01, 0.02, 24.96], [3.58, 8.3, 24.91], [1.21, 1.46, 24.95], [3.57, 0.7, 26.23], [1.2, 9.03, 26.22], [0.84, 4.14, 26.44], [3.24, 5.67, 26.25], [1.24, 1.82, 27.58], [3.64, 7.89, 27.52], [2.26, 4.88, 27.56], [9.32, 4.97, 27.67], [3.38, 3.4, 27.67], [1.43, 6.58, 28.05], [3.87, 5.52, 29.41], [0.91, 4.2, 29.0], [5.94, 9.01, 6.92], [8.32, 0.71, 6.92], [5.96, 6.75, 8.16], [8.32, 2.98, 8.16], [7.13, 0.0, 8.09], [4.75, 0.0, 8.09], [8.32, 8.26, 8.13], [5.94, 1.46, 8.13], [8.32, 0.74, 9.39], [5.94, 8.98, 9.39], [5.96, 4.15, 9.49], [8.34, 5.58, 9.49], [5.95, 1.58, 10.91], [8.34, 8.14, 10.91], [7.15, 4.86, 10.77], [4.76, 4.86, 10.77], [8.34, 3.42, 10.78], [5.96, 6.31, 10.79], [8.34, 5.57, 12.02], [5.96, 4.16, 12.02], [5.95, 9.01, 12.45], [8.34, 0.72, 12.45], [5.95, 6.48, 13.69], [8.34, 3.24, 13.69], [7.15, 0.0, 13.69], [4.76, 0.0, 13.69], [8.34, 8.28, 13.69], [5.95, 1.44, 13.69], [8.34, 0.72, 14.94], [5.95, 9.01, 14.94], [5.95, 4.14, 15.25], [8.34, 5.58, 15.25], [5.95, 1.62, 16.5], [8.34, 8.11, 16.5], [7.15, 4.86, 16.5], [4.76, 4.86, 16.5], [8.34, 3.42, 16.5], [5.95, 6.31, 16.5], [8.34, 5.58, 17.75], [5.95, 4.14, 17.75], [5.95, 9.01, 18.06], [8.34, 0.72, 18.06], [5.95, 6.48, 19.31], [8.34, 3.24, 19.31], [7.15, 0.0, 19.31], [4.76, 0.0, 19.31], [8.34, 8.28, 19.31], [5.95, 1.44, 19.31], [8.34, 0.72, 20.56], [5.95, 9.01, 20.56], [5.95, 4.14, 20.87], [8.34, 5.58, 20.87], [5.95, 1.62, 22.12], [8.34, 8.11, 22.12], [7.15, 4.86, 22.12], [4.76, 4.86, 22.12], [8.34, 3.42, 22.12], [5.95, 6.31, 22.12], [8.34, 5.58, 23.37], [5.95, 4.14, 23.37], [5.97, 9.01, 23.74], [8.33, 0.73, 23.74], [6.0, 6.41, 24.98], [8.24, 3.28, 24.97], [7.16, -0.0, 24.99], [4.78, 9.72, 24.96], [8.36, 8.31, 24.96], [5.96, 1.43, 24.99], [8.37, 0.7, 26.24], [5.97, 8.99, 26.25], [5.75, 4.03, 26.54], [8.31, 5.76, 26.37], [5.69, 1.64, 27.66], [8.45, 7.96, 27.66], [6.94, 4.64, 27.79], [4.61, 4.75, 27.85], [7.82, 2.96, 28.1], [5.84, 6.19, 27.91], [8.01, 5.44, 29.11], [6.38, 3.72, 30.81], [2.06, 2.9, 40.83], [3.01, 5.81, 41.11], [3.01, 5.81, 37.92], [2.06, 2.9, 37.83], [2.02, 2.93, 34.76], [2.88, 5.93, 34.92], [1.85, 5.93, 30.08], [2.1, 2.96, 31.63], [3.96, 8.73, 40.83], [4.92, 1.92, 41.11], [4.92, 1.92, 37.92], [3.97, 8.73, 37.83], [4.02, 8.8, 34.61], [4.94, 1.97, 34.79], [5.2, 2.19, 31.74], [4.18, 8.79, 31.15], [7.77, 0.95, 40.83], [8.73, 3.87, 41.11], [8.73, 3.87, 37.92], [7.78, 0.95, 37.83], [7.8, 0.96, 34.68], [8.68, 3.9, 34.62], [8.46, 3.46, 30.05], [7.98, 0.56, 31.35], [0.15, 6.79, 40.83], [1.11, 9.7, 41.11], [1.11, 9.7, 37.92], [0.15, 6.79, 37.83], [9.52, 6.83, 34.64], [1.13, 9.71, 34.83], [1.42, 9.74, 31.86], [8.79, 7.52, 31.48], [5.87, 4.84, 40.83], [6.82, 7.76, 41.11], [6.82, 7.76, 37.92], [5.87, 4.84, 37.83], [5.86, 4.89, 34.85], [6.75, 7.79, 34.77], [5.94, 5.84, 30.14], [3.73, 5.15, 32.44]], "largest_force_eV_per_A": 0.065}, "notes_on_the_results": {"warnings": ["Alone, the slab of BaNiO₃ has states deep in its gap, as a face that isn't fully reconstructed does. Its bare levels, the dipole and the work may therefore be far from a real surface's, and so may the line-up where the crystals hardly bond.", "YSb has few states at its Fermi level, which its faces, strain or doping can therefore move, and it's calculated without spin–orbit coupling.", "The joined cell has rearranged, moving an atom of O in BaNiO₃ by 1.9 Å and an atom of Y in YSb by 2.6 Å, and another search could end elsewhere.", "The crystals have begun to react or mix, and the values include that. These atoms have lost at least half of their shortest bonds to their own crystal, and are bonded to the other: 3 O of BaNiO₃ (from Ni to Y) and 1 Y of YSb (from Sb to O)."]}, "run_times": ["structure search with the learned potential PET-MAD and D3 (200 atoms): 494 s on 16 vCPUs (Intel Xeon).", "r²SCAN+rVV10 potentials and edges of a bulk crystal in our DFT code (10 atoms): 5 s on 16 vCPUs (AMD EPYC).", "HSE06 band edges of a bulk crystal in our DFT code (10 atoms): 9 s on 16 vCPUs (AMD EPYC).", "r²SCAN+rVV10 relaxation of a slab in our DFT code, 3 runs (40 to 200 atoms): 53 to 1,633 s each on 16 vCPUs (AMD EPYC).", "r²SCAN+rVV10 single point of a slab in our DFT code, 2 runs (160 to 200 atoms): 233 to 879 s each on 60 vCPUs (Intel Xeon).", "r²SCAN+rVV10 single point of a slab in our DFT code (40 atoms): 67 s on 16 vCPUs (Intel Xeon)."]}